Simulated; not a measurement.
{"material": "I4₁/amd Mo₂N(001) on Fm-3m BaO(100)", "family": "metals on semiconductors and insulators", "design": {"substrate": "BaO", "film": "Mo2N", "fit": 1}, "method": "One abrupt interface between two stoichiometric slabs in vacuum, at 0 K, with the film strained to the substrate. Indices are on the axes of each space group's standard setting. Each crystal was relaxed beforehand in r²SCAN+rVV10 in VASP. The learned potential PET-MAD ranked its faces and endings, and with D3 chose the arrangement, and but for magnetic metals and some other magnets set the film's thinning and inner displacements and each slab's far face, which DFT holds as they are. r²SCAN+rVV10 in our DFT code (PAW, 480 eV, dipole correction) relaxed up to 6 Å on each side of the interface, and the same atoms of each slab alone, for up to three pairs of endings. The values are those of the pair with the highest work of separation less the cost of its two cuts, which is the potential's less what the bare slabs gain in DFT. Band edges are those of the unstrained bulk crystals in HSE06, plus any spin–orbit shift from r²SCAN in VASP, lined up by the atoms' potentials in each slab's middle, and followed to the interface along any field there.", "check_against_measurements": {"summary": "The barriers were compared with published measurements on 249 pairs, whatever face was measured and with a pair's two barriers related by its measured gap, and were 0.45 eV off for electrons and 0.53 for holes (root mean square), with the largest misses on wide gaps. Their differences between two substrates under one metal beat predicting none, though for electrons only narrowly without the gaps of over 5 eV, but those between two metals on one substrate didn't: they were 0.44 eV off against 0.38, though 70% of those measured at 0.2 eV or more had the right sign. The works were compared with those of 62 pairs, mostly from liquid drops on ceramics or glass and then raised by 28% (the median by which the solid metals' calculated surface energies exceed their liquids' measured surface tensions), and were 0.76 J/m² too high on average, most of all on nitrides, SiC and diamond, and their differences were worse than predicting none (1.04 against 0.54 J/m²). The dipole is unchecked. Where two metals' barriers were calculated to differ by 0.65 eV or more, the measured difference was typically a third of that, so a ranking of metals is the calculation's, and may not hold in real contacts. The 25 electron barriers that were calculated at 0.6 eV or less, with 1.5 eV or more for holes, were 0.5 eV too low on average. About a fifth of the library was added after this comparison: most of its magnets, ordered alloys and semimetals, every crystal of over 24 atoms, and those with Pr, Nd or a noble gas. Eleven electron barriers with those metals, seven of them Cr's, were then 0.77 eV off, or 0.43 without Cr on BN, which was 2.2 eV too low. Three more were stopped unfinished.", "properties": {"electron barrier": {"bar": "missed, with an error in a change of substrate of 0.63 eV, against a bar of 0.40 and 1.31 for predicting no change", "least_change_taken_as_resolved": "0.65 eV"}, "hole barrier": {"bar": "missed, with an error in a change of substrate of 0.80 eV, against a bar of 0.40 and 1.71 for predicting no change", "least_change_taken_as_resolved": "0.8 eV"}}, "failed": {"a barrier's change between two metals on one substrate": "an error of 0.44 eV, against a bar of 0.40 and 0.38 for predicting no change", "work of separation": "an error in a change of 1.04 J/m², against a bar of 0.45 and 0.54 for predicting no change"}}, "known_limit": "Against measurements of liquid metals on crystals with a gap, this method's works of separation did worse than predicting no change. They are those of ideal, clean faces, and can be many times the measured ones, above all on diamond, SiC and nitrides. Our DFT code often warns that a k-mesh, which is shifted off Γ, lacks the crystal's symmetry. For 107 bulk crystals with that warning, the HSE06 gaps were within 0.1 eV of VASP's. Its effect on the slabs is untested.", "warnings": ["Nothing tests how far the two crystals would react in time, or whether this interface could be grown. Other faces, endings or oxygen contents can give very different values."], "caution": "Some of these results are doubtful; see the notes after them.", "substrate": {"formula": "BaO", "space_group": "Fm-3m", "lattice_lengths_A": [5.516, 5.516, 5.516], "face": "(100)", "cells_in_the_ending": 1, "outer_planes_before_relaxing": "BaO, BaO at 2.8 Å", "on_the_relaxed_bare_face": "each element's outermost atom lies at a depth of 0.0 Å for Ba and 0.1 Å for O", "hse06_gap_eV": 3.23, "r2scan_rvv10_gap_without_spin_orbit_coupling_eV": 2.27, "spin_orbit_coupling_included": true, "bare_ionisation_energy_eV": 4.07, "bare_electron_affinity_eV": 0.84}, "film": {"formula": "Mo2N", "space_group": "I4_1/amd", "lattice_lengths_A": [4.255, 4.255, 7.913], "face": "(001)", "cells_in_the_ending": 1, "outer_planes_before_relaxing": "Mo₂N, Mo₂N at 2.1 Å", "on_the_relaxed_bare_face": "each element's outermost atom lies at a depth of 0.0 Å for N and 0.2 Å for Mo", "note": "The lattice lengths are the unstrained crystal's, and the bare levels the strained film's.", "bare_work_function_eV": 3.7}, "fit": "4 cells of Mo₂N(001) on 5 of BaO(100), with [010] along [01-3], in 76.1 Å² and 142 atoms; the film is strained by +2.5% and +2.5% in the plane and −2.2% along its normal", "values": {"electron_barrier_eV": 0.16, "hole_barrier_eV": 3.06, "work_of_separation_J_per_m2": 1.1, "shortest_distance_across_A": 2.12, "interface_dipole_eV": 2.69}, "standard_errors": {"electron_barrier_eV": 0.2, "hole_barrier_eV": 0.2, "interface_dipole_eV": 0.2}, "definitions": {"electron_barrier_eV": "The substrate's conduction edge less the Fermi level.", "hole_barrier_eV": "The Fermi level less the substrate's valence edge.", "work_of_separation_J_per_m2": "The energy to part the interface into two relaxed slabs, with the film still strained.", "shortest_distance_across_A": "The shortest distance between an atom of the substrate and one of the film.", "interface_dipole_eV": "How far joining raises the film's levels against the substrate's, from where a common vacuum level puts them.", "standard_errors": "Rough allowances for tied endings, a field in a slab, charge in r²SCAN's bands or a semimetal's gap on the k-mesh. They aren't statistical, and leave out the method's own error."}, "search": ["the learned potential PET-MAD, with D3's dispersion, relaxed 32 placings, and has a work of separation of 1.15 J/m² for this one", "BaO ends, before relaxing and in one cell of its face, in BaO, BaO at 2.8 Å", "Mo₂N ends, before relaxing and in one cell of its face, in Mo₂N, Mo₂N at 2.1 Å"], "other_endings": [], "bonding": "shortest distance across 2.12 Å (Mo–O, the film's atom first); contacts within 1.17 times their covalent radii and 0.7 Å of both atoms' shortest: Mo–O 6.6 per nm² at 2.12–2.20 Å, N–Ba 6.6 per nm² at 2.59–3.24 Å, Mo–Ba 3.9 per nm² at 2.79–3.35 Å", "structure": {"cell_A": [[3.901, 7.801, 0.0], [-7.801, 3.901, 0.0], [0.0, 0.0, 43.2]], "symbols": "Ba O Ba O Ba O Ba O Ba O Ba O Ba O Ba O Ba O Ba O Ba O Ba O Ba O Ba O Ba O Ba O Ba O Ba O Ba O Ba O Ba O Ba O Ba O Ba O Ba O Ba O Ba O Ba O Ba O Ba O Ba O Ba O Ba O Ba O Ba O Mo N Mo Mo N Mo Mo N Mo Mo N Mo Mo N Mo Mo N Mo Mo N Mo Mo N Mo Mo N Mo Mo N Mo Mo N Mo Mo N Mo Mo N Mo Mo N Mo Mo N Mo Mo N Mo Mo N Mo Mo N Mo Mo N Mo Mo N Mo Mo N Mo Mo N Mo Mo N Mo Mo N Mo", "substrate_atoms": 70, "positions_from_the_learned_potential_A": [[-3.9, 7.8, 7.1], [-1.96, 5.84, 7.24], [-1.95, 5.85, 9.83], [-3.91, 7.81, 9.77], [-3.9, 7.8, 12.61], [-1.95, 5.85, 12.61], [-1.95, 5.85, 15.37], [-3.9, 7.8, 15.37], [-3.9, 7.8, 18.13], [-1.95, 5.85, 18.13], [-2.04, 5.84, 20.86], [-3.95, 7.85, 20.97], [-3.95, 3.65, 23.74], [-2.34, 5.64, 23.36], [-3.9, 11.7, 7.1], [-1.96, 9.74, 7.24], [-1.95, 9.76, 9.83], [-0.01, 0.0, 9.77], [-3.9, 11.7, 12.61], [-1.95, 9.75, 12.61], [-1.95, 9.75, 15.37], [-3.9, 11.7, 15.37], [-3.9, 11.7, 18.13], [-1.95, 9.75, 18.13], [-1.92, 9.71, 20.82], [-7.78, 3.93, 20.99], [-3.84, 7.75, 23.72], [-1.45, 9.2, 24.12], [-0.0, 3.9, 7.1], [-5.86, 5.84, 7.24], [-5.85, 5.85, 9.83], [-0.01, 3.9, 9.77], [-0.0, 3.9, 12.61], [-5.85, 5.85, 12.61], [-5.85, 5.85, 15.37], [-0.0, 3.9, 15.37], [-0.0, 3.9, 18.13], [-5.85, 5.85, 18.13], [-5.85, 5.88, 20.86], [0.05, 3.91, 20.89], [-7.61, 4.13, 23.75], [-6.25, 6.34, 24.09], [-0.0, 7.8, 7.1], [1.95, 5.84, 7.24], [1.95, 5.85, 9.83], [-0.01, 7.81, 9.77], [-0.0, 7.8, 12.61], [1.95, 5.85, 12.61], [1.95, 5.85, 15.37], [-0.0, 7.8, 15.37], [-0.0, 7.8, 18.13], [1.95, 5.85, 18.13], [2.0, 5.85, 20.77], [0.06, 7.83, 20.85], [-0.29, 4.05, 23.58], [2.41, 6.16, 24.16], [-3.9, 3.9, 7.1], [-1.96, 1.94, 7.24], [-1.95, 1.95, 9.83], [-3.91, 3.9, 9.77], [-3.9, 3.9, 12.61], [-1.95, 1.95, 12.61], [-1.95, 1.95, 15.37], [-3.9, 3.9, 15.37], [-3.9, 3.9, 18.13], [-1.95, 1.95, 18.13], [-1.94, 1.96, 20.81], [-3.99, 3.81, 20.93], [0.32, 7.59, 23.5], [-1.91, 1.93, 23.99], [-4.88, 5.79, 35.85], [0.97, 2.85, 36.1], [-1.81, 6.69, 35.76], [-5.78, 3.8, 34.13], [-4.79, 5.74, 33.89], [-2.87, 4.78, 33.97], [0.07, 0.88, 32.18], [-5.79, 3.81, 32.04], [-4.81, 5.75, 31.85], [1.03, 2.81, 30.28], [0.02, 0.89, 30.1], [-3.89, 7.71, 29.98], [-4.87, 5.77, 28.25], [0.94, 2.83, 28.2], [-1.85, 6.82, 28.13], [-5.81, 3.78, 26.64], [-4.57, 5.67, 26.13], [-2.67, 4.97, 26.38], [-2.93, 9.69, 35.85], [2.92, 6.75, 36.1], [-3.76, 2.79, 35.76], [-3.83, 7.7, 34.13], [-2.84, 9.64, 33.89], [-0.92, 8.68, 33.97], [2.02, 4.78, 32.18], [-3.84, 7.71, 32.04], [-2.86, 9.66, 31.85], [2.99, 6.73, 30.3], [1.97, 4.8, 30.15], [-5.82, 3.83, 29.98], [-2.87, 9.68, 28.28], [2.99, 6.73, 28.25], [-3.76, 2.77, 27.99], [-3.78, 7.74, 26.66], [-3.18, 9.82, 26.21], [-1.3, 8.92, 26.15], [-0.97, 3.84, 35.85], [-2.93, 4.8, 36.1], [2.09, 4.74, 35.76], [-1.88, 1.85, 34.13], [-0.89, 3.79, 33.89], [1.03, 2.83, 33.97], [-3.83, 2.83, 32.18], [-1.89, 1.86, 32.04], [-0.9, 3.8, 31.85], [-2.82, 4.76, 30.33], [-3.87, 2.84, 30.12], [0.05, 5.76, 29.99], [-0.98, 3.72, 28.22], [-2.97, 4.73, 28.31], [1.91, 4.77, 28.06], [-1.91, 1.89, 26.21], [-0.86, 3.81, 26.17], [-6.41, 6.49, 26.15], [0.98, 7.74, 35.85], [-0.98, 8.7, 36.1], [0.14, 0.84, 35.76], [0.07, 5.75, 34.13], [1.06, 7.69, 33.89], [2.98, 6.73, 33.97], [-1.88, 6.73, 32.18], [0.06, 5.76, 32.04], [1.05, 7.7, 31.85], [-0.89, 8.69, 30.3], [-1.92, 6.74, 30.18], [-1.9, 1.86, 29.98], [1.09, 7.77, 28.13], [-0.88, 8.66, 28.23], [-0.09, 0.92, 27.95], [-0.07, 5.79, 26.56], [0.72, 7.73, 26.11], [2.54, 6.56, 26.17]], "relaxed_positions_A": [[-3.9, 7.8, 7.1], [-1.96, 5.84, 7.24], [-1.95, 5.85, 9.83], [-3.91, 7.81, 9.77], [-3.9, 7.8, 12.61], [-1.95, 5.85, 12.61], [-1.95, 5.85, 15.37], [-3.9, 7.8, 15.37], [-3.9, 7.8, 18.13], [-1.95, 5.85, 18.13], [-2.02, 5.82, 20.87], [-3.9, 7.8, 20.89], [-4.18, 3.61, 23.69], [-2.48, 5.48, 23.83], [-3.9, 11.7, 7.1], [-1.96, 9.74, 7.24], [-1.95, 9.76, 9.83], [-0.01, 0.0, 9.77], [-3.9, 11.7, 12.61], [-1.95, 9.75, 12.61], [-1.95, 9.75, 15.37], [-3.9, 11.7, 15.37], [-3.9, 11.7, 18.13], [-1.95, 9.75, 18.13], [-1.91, 9.7, 20.86], [-7.75, 3.91, 20.82], [-3.87, 7.79, 23.6], [-1.47, 9.09, 23.9], [-0.0, 3.9, 7.1], [-5.86, 5.84, 7.24], [-5.85, 5.85, 9.83], [-0.01, 3.9, 9.77], [0.0, 3.9, 12.61], [-5.85, 5.85, 12.61], [-5.85, 5.85, 15.37], [0.0, 3.9, 15.37], [0.0, 3.9, 18.13], [-5.85, 5.85, 18.13], [-5.88, 5.9, 20.88], [-0.01, 3.94, 20.77], [-7.65, 4.26, 23.57], [-6.2, 6.42, 23.76], [-0.0, 7.8, 7.1], [1.95, 5.84, 7.24], [1.95, 5.85, 9.83], [-0.01, 7.81, 9.77], [0.0, 7.8, 12.61], [1.95, 5.85, 12.61], [1.95, 5.85, 15.37], [0.0, 7.8, 15.37], [0.0, 7.8, 18.13], [1.95, 5.85, 18.13], [2.01, 5.86, 20.82], [0.01, 7.76, 20.76], [-0.27, 4.15, 23.52], [2.55, 6.17, 23.9], [-3.9, 3.9, 7.1], [-1.96, 1.94, 7.24], [-1.95, 1.95, 9.83], [-3.91, 3.9, 9.77], [-3.9, 3.9, 12.61], [-1.95, 1.95, 12.61], [-1.95, 1.95, 15.37], [-3.9, 3.9, 15.37], [-3.9, 3.9, 18.13], [-1.95, 1.95, 18.13], [-1.96, 1.98, 20.86], [-3.94, 3.85, 20.85], [0.36, 7.53, 23.46], [-1.95, 1.97, 23.84], [-4.93, 5.88, 35.66], [0.92, 2.95, 35.91], [-1.86, 6.78, 35.57], [-5.83, 3.89, 33.94], [-4.85, 5.83, 33.7], [-2.93, 4.88, 33.78], [0.01, 0.97, 31.99], [-5.85, 3.9, 31.85], [-4.86, 5.85, 31.66], [0.98, 2.89, 30.03], [0.03, 0.98, 29.91], [-3.91, 7.76, 29.78], [-4.81, 5.86, 28.02], [0.92, 2.92, 27.94], [-1.93, 6.89, 27.9], [-5.96, 3.9, 26.44], [-4.56, 5.79, 25.92], [-2.59, 5.15, 25.96], [-2.98, 9.78, 35.66], [2.87, 6.85, 35.91], [-3.81, 2.88, 35.57], [-3.88, 7.79, 33.94], [-2.9, 9.73, 33.7], [-0.98, 8.78, 33.78], [1.97, 4.87, 31.99], [-3.9, 7.8, 31.85], [-2.91, 9.75, 31.66], [2.89, 6.84, 30.06], [1.98, 4.89, 29.95], [-5.83, 3.93, 29.78], [-2.91, 9.7, 28.08], [2.94, 6.85, 28.03], [-3.79, 2.9, 27.76], [-3.9, 7.83, 26.4], [-3.12, 9.83, 26.0], [-1.25, 8.87, 26.0], [-1.03, 3.93, 35.66], [-2.98, 4.9, 35.91], [2.04, 4.83, 35.57], [-1.93, 1.94, 33.94], [-0.95, 3.88, 33.7], [0.97, 2.92, 33.78], [-3.89, 2.92, 31.99], [-1.95, 1.95, 31.85], [-0.96, 3.9, 31.66], [-2.91, 4.88, 30.08], [-3.89, 2.92, 29.89], [0.02, 5.85, 29.79], [-1.02, 3.85, 28.07], [-2.94, 4.84, 28.02], [1.94, 4.79, 27.88], [-1.93, 1.98, 26.04], [-0.86, 3.87, 26.02], [-6.45, 6.49, 25.95], [0.92, 7.83, 35.66], [-1.03, 8.8, 35.91], [0.09, 0.93, 35.57], [0.02, 5.84, 33.94], [1.0, 7.78, 33.7], [2.92, 6.83, 33.78], [-1.94, 6.82, 31.99], [0.0, 5.85, 31.85], [0.99, 7.8, 31.66], [-0.93, 8.78, 30.11], [-1.94, 6.83, 29.96], [-1.95, 1.96, 29.8], [1.01, 7.88, 28.03], [-0.94, 8.78, 28.07], [-0.17, 1.01, 27.78], [-0.02, 5.88, 26.39], [0.84, 7.84, 25.99], [2.63, 6.56, 25.98]], "largest_force_eV_per_A": 0.076}, "notes_on_the_results": {"warnings": ["The Fermi level has reached r²SCAN's own conduction band, whose carriers hold it back, so the barriers are less sure. The edges are read just behind the relaxed atoms."]}, "run_times": ["structure search with the learned potential PET-MAD and D3 (142 atoms): 284 s on 16 vCPUs (AMD EPYC).", "r²SCAN+rVV10 potentials and edges of a bulk crystal in our DFT code (2 atoms): 4 s on 16 vCPUs (AMD EPYC).", "HSE06 band edges of a bulk crystal in our DFT code (2 atoms): 5 s on 16 vCPUs (AMD EPYC).", "r²SCAN+rVV10 relaxation of a slab in our DFT code, 4 runs (70 to 142 atoms): 84 to 1,082 s each on 16 vCPUs (AMD EPYC, Intel Xeon).", "r²SCAN+rVV10 single point of a slab in our DFT code, 3 runs (70 to 142 atoms): 86 to 432 s each on 16 vCPUs (Intel Xeon)."]}